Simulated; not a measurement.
{"series": "Core-level shifts of B in zinc-blende InP", "what_changes": "its site, its partner and the charge", "about": "These values are gathered from the members' own records, and the series may have further members that aren't given here. A pair of members is compared in the methods that have both. The methods disagree on it if two put it in opposite orders, each by more than any stated margin, and it's otherwise too close to tell if one is within that margin. Signs are counted likewise. A percentage is null where the mean size is within the margin. Agreement between methods doesn't show that they're right.", "quantities": [{"quantity": "its B 1s shift, against the line of B_In(0) in the same crystal, in eV", "methods_and_checks": ["Each is a ΔSCF shift in VASP, with a whole core hole, on r²SCAN's structure in a cell of 216 sites, and is positive for a higher binding energy. A small v is a vacancy. This method missed its lab check: r²SCAN's shifts of hosts' atoms were a mean 56% off those measured for the same bonds at surfaces, at interfaces and in films, mostly too large at charged defects and too small at neutral ones, and its shifts of guests were 89% off. That of Si–H in silicon had the wrong sign, and no metal's line was checked. In our test on one pair of gas molecules, the frozen core of this PAW file for B made the B 1s shift 7% larger than all-electron ΔSCF's in PySCF. With one k-point, atoms that should be alike beside a deep defect in silicon can differ in their places and shifts, and the most shifted of them is the one given. This host's narrow gap probably gives it the same error."], "members": [{"member": "B_In–H_i(+1)", "note": "The B has 3 P at 1.96 Å. With the hole the far atoms feel only part of the charge that they do of a hole in the perfect crystal (70% in PBEsol). So some charge may have fallen towards that hole, or another final state may lie close by, and this shift is less sure.", "r²SCAN": 0.0, "HSE06": 0.19, "PBEsol": -0.13}, {"member": "B_In–H_i(-1)", "note": "The B has 1 H at 1.21 Å and 3 P at 2.05 Å.", "r²SCAN": -1.2, "HSE06": -1.26, "PBEsol": -1.19}], "agreement": {"margin": 0.1, "all methods": {"on_each_member's_sign": {"agree": 1, "disagree": 1}, "on_each_pair's_order": {"agree": 1, "disagree": 0}}, "HSE06 against r²SCAN": {"on_each_member's_sign": {"agree": 1, "disagree": 0, "too_close_to_tell": 1}, "on_each_pair's_order": {"agree": 1, "disagree": 0}, "mean_difference": 0.065, "mean_absolute_difference_as_percent_of_the_mean_size": 20.8, "mean_absolute_difference_in_changes_between_members_as_percent_of_their_mean_size": 20.8}, "PBEsol against r²SCAN": {"on_each_member's_sign": {"agree": 1, "disagree": 0, "too_close_to_tell": 1}, "on_each_pair's_order": {"agree": 1, "disagree": 0}, "mean_difference": -0.06, "mean_absolute_difference_as_percent_of_the_mean_size": 11.7, "mean_absolute_difference_in_changes_between_members_as_percent_of_their_mean_size": 11.7}}}]}